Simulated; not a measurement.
{"series": "Adsorption of RuCp2 on TiN(111), beyond DFT", "what_changes": "how the surface is ended", "about": "These values are gathered from the members' own records, and the series may have further members that aren't given here. A pair of members is compared in the methods that have both. The methods disagree on it if two put it in opposite orders, each by more than any stated margin, and it's otherwise too close to tell if one is within that margin. Signs are counted likewise. A percentage is null where the mean size is within the margin. Agreement between methods doesn't show that they're right.", "quantities": [{"quantity": "adsorption energy, in eV", "methods_and_checks": ["Plane-wave PAW DFT, with one adsorbate in a periodic slab's cell. A learned potential proposed the poses, r²SCAN+rVV10 relaxed the best, and the other functionals took its lowest structure, which they relaxed again on metals and left as it was elsewhere, so another form may be lower in them. Each value is for the lowest structure found in which the adsorbate stays whole, counted from the clean slab and the free adsorbate, and is negative for binding. A member that reacted in every start, or in effect in its lowest structure, is missing. Reactions weren't searched for and no barrier was calculated, so a member with no remark on a lower product may be only metastable too. Members can also differ in their cell, as each one's coverage shows, and unlike surfaces in their slab's thickness and in how fully they're ended. The methods beyond DFT are single points on r²SCAN+rVV10's structures. The RPA takes the whole slab and PBEsol's orbitals, and rSE adds renormalised single excitations. A CCSD(T)-corrected value is RPA+rSE's on the slab, or failing that r²SCAN+rVV10's, plus CCSD(T)'s difference from it on a capped cluster."], "members": [{"member": "TiN(111), with a full layer of NH in the places of the next N", "note": "1.1 per nm²; no bond to the surface; in r²SCAN+rVV10 its class is unchecked against measurements; in RPA its class is unchecked against measurements", "RPA": -0.54, "r²SCAN+rVV10": -0.63, "rev-vdW-DF2": -0.51, "vdW-DF2": -0.52}, {"member": "TiN(111), with a full layer of O in the places of the next N", "note": "1.1 per nm²; Ru bonded to the surface's Ti at 2.83 Å, with 3 Ti–N bonds of the slab opened; in r²SCAN+rVV10 its class is unchecked against measurements; in RPA its class is unchecked against measurements", "RPA": -0.64, "r²SCAN+rVV10": -0.73, "rev-vdW-DF2": -0.57, "vdW-DF2": -1.09}, {"member": "TiN(111), with a full layer of O in the places of the next N, and H on one O in three", "note": "1.1 per nm²; no bond to the surface; in r²SCAN+rVV10 its class is unchecked against measurements; in RPA its class is unchecked against measurements", "RPA": -0.83, "r²SCAN+rVV10": -0.94, "rev-vdW-DF2": -0.8, "vdW-DF2": -0.76}], "agreement": {"margin": 0.05, "all methods": {"on_each_member's_sign": {"agree": 3, "disagree": 0}, "on_each_pair's_order": {"agree": 2, "disagree": 1}}, "r²SCAN+rVV10 against RPA": {"on_each_member's_sign": {"agree": 3, "disagree": 0}, "on_each_pair's_order": {"agree": 3, "disagree": 0}, "mean_difference": -0.0967, "mean_absolute_difference_as_percent_of_the_mean_size": 14.4, "mean_absolute_difference_in_changes_between_members_as_percent_of_their_mean_size": 6.9}, "rev-vdW-DF2 against RPA": {"on_each_member's_sign": {"agree": 3, "disagree": 0}, "on_each_pair's_order": {"agree": 3, "disagree": 0}, "mean_difference": 0.0433, "mean_absolute_difference_as_percent_of_the_mean_size": 6.5, "mean_absolute_difference_in_changes_between_members_as_percent_of_their_mean_size": 13.8}, "vdW-DF2 against RPA": {"on_each_member's_sign": {"agree": 3, "disagree": 0}, "on_each_pair's_order": {"agree": 2, "disagree": 1}, "mean_difference": -0.12, "mean_absolute_difference_as_percent_of_the_mean_size": 26.9, "mean_absolute_difference_in_changes_between_members_as_percent_of_their_mean_size": 179.3}}}]}